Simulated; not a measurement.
{"material": "F-43m AlAs(111)A on Pnma BiF₃(101)", "family": "junctions of semiconductors and insulators", "design": {"substrate": "BiF3", "film": "AlAs", "fit": 1}, "method": "One abrupt interface between two stoichiometric slabs in vacuum, at 0 K, with the film strained to the substrate. Indices are on the axes of each space group's standard setting. Each crystal was relaxed beforehand in r²SCAN+rVV10 in VASP. The learned potential PET-MAD ranked its faces and endings, and with D3 chose the arrangement, and but for magnetic metals and some other magnets set the film's thinning and inner displacements and each slab's far face, which DFT holds as they are. r²SCAN+rVV10 in our DFT code (PAW, 480 eV, dipole correction) relaxed up to 6 Å on each side of the interface, and the same atoms of each slab alone, for up to three pairs of endings. The values are those of the pair with the highest work of separation less the cost of its two cuts, which is the potential's less what the bare slabs gain in DFT. Band edges are those of the unstrained bulk crystals in HSE06, plus any spin–orbit shift, lined up by the atoms' potentials in each slab's middle, and followed to the interface along any field there. The spin–orbit shifts of BiF₃ are HSE06's own, on that build. They're how far the whole zone's edges move, against the mean potential, when the coupling is turned on. The spin–orbit shifts of AlAs are from r²SCAN in VASP.", "check_against_measurements": {"summary": "The valence offsets were compared with published measurements on 103 pairs, whatever face was measured, and the conduction offsets on 40, many of them derived from measured gaps. They were 0.91 and 0.93 eV off (root mean square). Half of the valence offsets were within 0.38 eV, but 19 missed by over 1 eV, and the worst by 3.9 eV. Sorted afterwards, those with a face that is said to be made neutral by a partly filled plane, or with a warning of a field, did no better than predicting no change, and those with a gap of over 6 eV were about 1.2 eV off. The work and the dipole are unchecked. About a fifth of the library was added after this comparison: most of its magnets, ordered alloys and semimetals, every crystal of over 24 atoms, and those with Pr, Nd or a noble gas.", "properties": {"valence offset": {"bar": "missed, with a mean error in a change of 0.92 eV, against a bar of 0.35 and 1.76 for predicting no change", "least_change_taken_as_resolved": "0.95 eV"}, "conduction offset": {"bar": "missed, with a mean error in a change of 0.70 eV, against a bar of 0.35 and 1.42 for predicting no change", "least_change_taken_as_resolved": "0.95 eV"}}}, "known_limit": "Our DFT code often warns that a k-mesh, which is shifted off Γ, lacks the crystal's symmetry. For 107 bulk crystals with that warning, the HSE06 gaps were within 0.1 eV of VASP's. Its effect on the slabs is untested.", "warnings": ["Nothing tests how far the two crystals would react in time, or whether this interface could be grown. Other faces, endings or oxygen contents can give very different values."], "caution": "Some of these results are doubtful; see the notes after them.", "substrate": {"formula": "BiF3", "space_group": "Pnma", "lattice_lengths_A": [6.781, 7.146, 4.369], "face": "(101)", "cells_in_the_ending": 1, "outer_planes_before_relaxing": "F, F at 0.5 Å, BiF₂ at 1.2 Å, BiF₂ at 1.8 Å (the cut goes through a plane of F₂, and leaves it partly filled, with F)", "on_the_relaxed_bare_face": "each element's outermost atom lies at a depth of 0.0 Å for F and 1.3 Å for Bi", "hse06_gap_eV": 5.42, "r2scan_rvv10_gap_without_spin_orbit_coupling_eV": 5.67, "spin_orbit_coupling_included": true, "bare_ionisation_energy_eV": 9.45, "bare_electron_affinity_eV": 4.04}, "film": {"formula": "AlAs", "space_group": "F-43m", "lattice_lengths_A": [5.667, 5.667, 5.667], "face": "(111)A", "cells_in_the_ending": 4, "outer_planes_before_relaxing": "As, Al₄ at 2.5 Å", "on_the_relaxed_bare_face": "each element's outermost atom lies at a depth of 0.0 Å for As and 1.5 Å for Al", "note": "The lattice lengths are the unstrained crystal's, and the bare levels the strained film's.", "hse06_gap_eV": 1.98, "r2scan_rvv10_gap_without_spin_orbit_coupling_eV": 1.76, "spin_orbit_coupling_included": true, "bare_ionisation_energy_eV": 6.09, "bare_electron_affinity_eV": 4.11}, "fit": "8 cells of AlAs(111)A on 2 of BiF₃(101), with [10-1] along [10-1], in 115.3 Å² and 272 atoms; the film is strained by +3.0% and +0.7% in the plane and −0.8% along its normal", "values": {"valence_offset_eV": 3.47, "conduction_offset_eV": 0.03, "work_of_separation_J_per_m2": 1.45, "shortest_distance_across_A": 1.72, "interface_dipole_eV": 0.1, "alignment": "between types I and II, as the two conduction edges are nearly level"}, "standard_errors": {}, "definitions": {"valence_offset_eV": "The film's valence edge less the substrate's.", "conduction_offset_eV": "The film's conduction edge less the substrate's.", "work_of_separation_J_per_m2": "The energy to part the interface into two relaxed slabs, with the film still strained.", "shortest_distance_across_A": "The shortest distance between an atom of the substrate and one of the film.", "interface_dipole_eV": "How far joining raises the film's levels against the substrate's, from where a common vacuum level puts them."}, "search": ["the learned potential PET-MAD, with D3's dispersion, relaxed 32 placings of 2 pairs of endings, and has a work of separation of 1.44 J/m² for this one", "BiF₃ ends, before relaxing and in one cell of its face, in F, F at 0.5 Å, BiF₂ at 1.2 Å, BiF₂ at 1.8 Å (the cut goes through a plane of F₂, and leaves it partly filled, with F)", "AlAs(111)A is made neutral by a partly filled outer plane, and ends, before relaxing and in 4 cells of its face, in As, Al₄ at 2.5 Å"], "other_endings": ["in the same DFT with AlAs ending in Al₃, As₄ at 0.8 Å, which ranks 0.32 J/m² behind: valence offset +4.19 eV, conduction offset +0.75 eV, dipole −0.15 eV and work of separation 0.98 J/m², with a bare ionisation energy of 5.12 eV for AlAs and Al–F nearest across (its joined cell's furthest atom, of F, moved 1.18 Å)"], "bonding": "shortest distance across 1.72 Å (Al–F, the film's atom first); contacts within 1.17 times their covalent radii and 0.7 Å of both atoms' shortest: Al–F 5.2 per nm² at 1.72–1.76 Å, As–Bi 4.3 per nm² at 2.69–3.08 Å", "structure": {"cell_A": [[0.0, 8.066, 0.0], [-14.292, 0.0, 0.0], [0.0, 0.0, 56.0]], "symbols": "F F F F Bi F F Bi Bi F F Bi F F F F F F F F Bi F F Bi Bi F F Bi F F F F F F F F Bi F F Bi Bi F F Bi F F F F F F F F Bi F F Bi Bi F F Bi F F F F F F F F Bi F F Bi Bi F F Bi F F F F F F F F Bi F F Bi Bi F F Bi F F F F F F F F Bi F F Bi Bi F F Bi F F F F F F F F Bi F F Bi Bi F F Bi F F F F F F F F Bi F F Bi Bi F F Bi F F F F F F F F Bi F F Bi Bi F F Bi F F F F As As As Al Al Al Al As As As As Al Al Al Al As As As As Al Al Al Al As As As As Al Al Al Al As As As As Al Al Al Al As As As As Al Al Al Al As As As As Al Al Al Al As As As As Al Al Al Al As As As As Al Al Al Al As As As As Al Al Al Al As As As As Al Al Al Al As As As As Al Al Al Al As As As As Al Al Al Al As As As As Al Al Al Al As", "substrate_atoms": 160, "positions_from_the_learned_potential_A": [[-5.37, 2.91, 7.56], [-5.37, 6.69, 8.08], [-3.13, 4.95, 8.39], [-0.44, 4.94, 8.4], [-5.37, 1.0, 8.86], [-3.09, 0.29, 9.08], [-0.48, 0.3, 9.08], [-5.36, 4.73, 9.03], [-1.79, 6.17, 9.65], [-4.02, 2.58, 9.79], [-6.69, 2.58, 9.8], [-1.79, 1.86, 10.28], [-4.03, 6.15, 10.53], [-6.69, 6.14, 10.52], [-1.79, 4.35, 10.96], [-5.36, 0.53, 11.04], [-1.79, 0.02, 11.51], [-5.37, 4.21, 11.81], [-3.06, 2.35, 12.22], [-0.51, 2.35, 12.22], [-5.36, 6.43, 12.42], [-3.07, 5.93, 12.96], [-0.51, 5.93, 12.95], [-5.36, 2.16, 12.95], [-1.79, 3.97, 13.42], [-4.06, 0.2, 13.43], [-6.66, 0.2, 13.43], [-1.79, 7.68, 13.92], [-4.06, 3.77, 14.15], [-6.66, 3.77, 14.15], [-1.79, 1.96, 14.72], [-5.36, 6.16, 14.83], [-1.79, 5.67, 15.23], [-5.36, 1.8, 15.33], [-3.09, 8.06, 15.9], [-0.49, 8.06, 15.9], [-5.36, 4.15, 16.14], [-3.09, 3.57, 16.62], [-0.49, 3.57, 16.62], [-5.36, 7.86, 16.63], [-1.79, 1.6, 17.09], [-4.06, 5.9, 17.11], [-6.66, 5.9, 17.11], [-1.79, 5.32, 17.59], [-4.06, 1.4, 17.82], [-6.66, 1.4, 17.82], [-1.79, 7.66, 18.4], [-5.36, 3.79, 18.5], [-1.79, 3.31, 18.9], [-5.36, 7.5, 19.0], [-3.09, 5.7, 19.58], [-0.49, 5.7, 19.58], [-5.36, 1.78, 19.81], [-3.09, 1.2, 20.29], [-0.49, 1.2, 20.29], [-5.36, 5.5, 20.31], [-1.85, 7.27, 20.71], [-4.03, 3.53, 20.89], [-6.68, 3.53, 20.79], [-1.75, 2.95, 21.14], [-4.1, 7.15, 21.49], [-6.69, 7.07, 21.51], [-2.11, 5.39, 22.17], [-5.43, 1.54, 22.28], [-2.02, 0.88, 22.64], [-5.36, 5.26, 22.86], [-2.8, 3.2, 23.6], [-0.32, 3.97, 23.0], [-5.53, 7.53, 23.6], [-3.18, 6.87, 24.2], [-0.56, 6.98, 23.99], [-5.45, 3.15, 23.99], [-1.64, 4.95, 24.37], [-4.07, 1.25, 24.64], [-6.59, 1.39, 24.69], [-1.93, 0.66, 24.79], [-4.08, 3.92, 26.05], [-6.67, 4.49, 25.39], [-1.55, 2.76, 26.36], [-1.27, 6.86, 26.41], [-12.51, 2.91, 7.56], [-12.51, 6.69, 8.08], [-10.28, 4.95, 8.39], [-7.59, 4.94, 8.4], [-12.51, 1.0, 8.86], [-10.24, 0.29, 9.08], [-7.63, 0.3, 9.08], [-12.51, 4.73, 9.03], [-8.94, 6.17, 9.65], [-11.17, 2.58, 9.79], [-13.84, 2.58, 9.8], [-8.94, 1.86, 10.28], [-11.17, 6.15, 10.53], [-13.84, 6.14, 10.52], [-8.94, 4.35, 10.96], [-12.51, 0.53, 11.04], [-8.93, 0.02, 11.51], [-12.51, 4.21, 11.81], [-10.21, 2.35, 12.22], [-7.65, 2.35, 12.22], [-12.51, 6.43, 12.42], [-10.22, 5.93, 12.96], [-7.65, 5.93, 12.95], [-12.51, 2.16, 12.95], [-8.93, 3.97, 13.42], [-11.2, 0.2, 13.43], [-13.81, 0.2, 13.43], [-8.93, 7.68, 13.92], [-11.2, 3.77, 14.15], [-13.81, 3.77, 14.15], [-8.93, 1.96, 14.72], [-12.51, 6.16, 14.83], [-8.93, 5.67, 15.23], [-12.51, 1.8, 15.33], [-10.23, 8.06, 15.9], [-7.63, 8.06, 15.9], [-12.51, 4.15, 16.14], [-10.23, 3.57, 16.62], [-7.63, 3.57, 16.62], [-12.51, 7.86, 16.63], [-8.93, 1.6, 17.09], [-11.2, 5.9, 17.11], [-13.81, 5.9, 17.11], [-8.93, 5.32, 17.59], [-11.2, 1.4, 17.82], [-13.81, 1.4, 17.82], [-8.93, 7.66, 18.4], [-12.51, 3.79, 18.5], [-8.93, 3.31, 18.9], [-12.51, 7.5, 19.0], [-10.23, 5.7, 19.58], [-7.63, 5.7, 19.58], [-12.51, 1.78, 19.81], [-10.23, 1.2, 20.29], [-7.63, 1.2, 20.29], [-12.51, 5.5, 20.31], [-8.9, 7.3, 20.72], [-11.23, 3.47, 20.94], [-13.85, 3.54, 20.68], [-8.92, 2.89, 21.19], [-11.25, 7.21, 21.39], [-13.88, 7.02, 21.47], [-9.05, 5.32, 22.26], [-13.0, 1.45, 22.22], [-8.49, 1.02, 22.5], [-12.28, 5.27, 22.71], [-10.04, 3.21, 23.93], [-7.56, 3.48, 23.27], [-12.48, 7.54, 23.29], [-10.29, 6.82, 24.15], [-7.64, 6.85, 23.92], [-12.57, 3.14, 24.15], [-8.75, 5.03, 24.5], [-10.82, 1.02, 23.06], [-0.14, 1.82, 24.29], [-9.47, 0.9, 24.79], [-11.49, 4.67, 26.2], [-13.93, 4.47, 25.39], [-8.65, 2.86, 26.32], [-8.67, 6.91, 26.4], [-2.44, 0.91, 48.44], [-13.23, 2.88, 48.43], [-2.45, 4.84, 48.44], [-4.56, 5.34, 47.39], [-1.81, 6.91, 47.39], [-4.56, 0.41, 47.39], [-1.26, 2.88, 47.42], [-1.24, 2.87, 44.95], [-4.83, 0.88, 44.99], [-1.22, 6.91, 44.99], [-4.83, 4.87, 44.99], [-3.61, 6.91, 44.2], [-0.04, 0.87, 44.2], [-3.59, 2.87, 44.2], [-0.04, 4.87, 44.2], [-0.02, 4.88, 41.74], [-3.59, 2.87, 41.74], [-0.02, 0.85, 41.74], [-3.59, 6.9, 41.74], [-2.39, 0.85, 40.95], [-13.11, 2.87, 40.95], [-2.39, 4.88, 40.95], [-13.11, 6.9, 40.95], [-13.12, 6.9, 38.49], [-2.4, 4.88, 38.49], [-13.12, 2.87, 38.49], [-2.4, 0.85, 38.49], [-1.2, 2.87, 37.7], [-4.77, 0.85, 37.7], [-1.2, 6.9, 37.7], [-4.77, 4.88, 37.7], [-4.79, 4.88, 35.24], [-1.21, 6.9, 35.24], [-4.79, 0.85, 35.24], [-1.21, 2.87, 35.24], [-0.01, 4.88, 34.46], [-3.58, 2.87, 34.46], [-0.01, 0.85, 34.46], [-3.58, 6.9, 34.46], [-3.59, 6.9, 32.0], [-0.02, 0.85, 32.0], [-3.59, 2.87, 32.0], [-0.02, 4.88, 32.0], [-13.1, 6.88, 31.21], [-2.4, 4.87, 31.25], [-13.12, 2.88, 31.23], [-2.38, 0.86, 31.28], [-2.39, 0.82, 28.84], [-13.2, 2.9, 28.76], [-2.43, 4.87, 28.79], [-13.08, 6.82, 28.73], [-4.58, 4.76, 27.53], [-1.18, 6.85, 28.14], [-11.88, 4.8, 27.89], [-1.27, 2.85, 28.07], [-11.97, 0.98, 25.8], [-9.59, 4.94, 48.44], [-6.08, 6.91, 48.43], [-9.59, 0.81, 48.44], [-11.71, 1.31, 47.39], [-8.96, 2.88, 47.39], [-11.71, 4.44, 47.39], [-8.41, 6.91, 47.42], [-8.39, 6.91, 44.95], [-11.97, 4.91, 44.99], [-8.37, 2.87, 44.99], [-11.97, 0.83, 44.99], [-10.76, 2.87, 44.2], [-7.19, 4.9, 44.2], [-10.74, 6.91, 44.2], [-7.19, 0.84, 44.2], [-7.17, 0.85, 41.74], [-10.74, 6.9, 41.74], [-7.17, 4.88, 41.74], [-10.74, 2.87, 41.74], [-9.54, 4.88, 40.95], [-5.97, 6.9, 40.95], [-9.54, 0.85, 40.95], [-5.97, 2.87, 40.95], [-5.98, 2.87, 38.49], [-9.55, 0.85, 38.49], [-5.98, 6.9, 38.49], [-9.55, 4.88, 38.49], [-8.35, 6.9, 37.7], [-11.92, 4.88, 37.7], [-8.35, 2.87, 37.7], [-11.92, 0.85, 37.7], [-11.93, 0.85, 35.24], [-8.36, 2.87, 35.24], [-11.93, 4.88, 35.24], [-8.36, 6.9, 35.24], [-7.16, 0.85, 34.46], [-10.73, 6.9, 34.46], [-7.16, 4.88, 34.46], [-10.73, 2.87, 34.46], [-10.74, 2.87, 32.0], [-7.17, 4.88, 32.0], [-10.74, 6.9, 32.0], [-7.17, 0.85, 32.0], [-5.95, 2.87, 31.12], [-9.53, 0.85, 31.28], [-5.94, 6.9, 31.25], [-9.54, 4.88, 31.27], [-9.59, 4.84, 28.82], [-6.19, 6.74, 28.73], [-9.6, 0.9, 28.84], [-5.93, 2.86, 28.57], [-11.97, 0.88, 28.17], [-8.35, 2.86, 28.03], [-4.77, 0.7, 28.18], [-8.52, 6.91, 28.12], [-4.87, 6.98, 26.51]], "relaxed_positions_A": [[-5.37, 2.91, 7.56], [-5.37, 6.69, 8.08], [-3.13, 4.95, 8.39], [-0.44, 4.94, 8.4], [-5.37, 1.0, 8.86], [-3.09, 0.29, 9.08], [-0.48, 0.3, 9.08], [-5.36, 4.73, 9.03], [-1.79, 6.17, 9.65], [-4.02, 2.58, 9.79], [-6.69, 2.58, 9.8], [-1.79, 1.86, 10.28], [-4.03, 6.15, 10.53], [-6.69, 6.14, 10.52], [-1.79, 4.35, 10.96], [-5.36, 0.53, 11.04], [-1.79, 0.02, 11.51], [-5.37, 4.21, 11.81], [-3.06, 2.35, 12.22], [-0.51, 2.35, 12.22], [-5.36, 6.43, 12.42], [-3.07, 5.93, 12.96], [-0.51, 5.93, 12.95], [-5.36, 2.16, 12.95], [-1.79, 3.97, 13.42], [-4.06, 0.2, 13.43], [-6.66, 0.2, 13.43], [-1.79, 7.68, 13.92], [-4.06, 3.77, 14.15], [-6.66, 3.77, 14.15], [-1.79, 1.96, 14.72], [-5.36, 6.16, 14.83], [-1.79, 5.67, 15.23], [-5.36, 1.8, 15.33], [-3.09, 8.06, 15.9], [-0.49, 8.06, 15.9], [-5.36, 4.15, 16.14], [-3.09, 3.57, 16.62], [-0.49, 3.57, 16.62], [-5.36, 7.86, 16.63], [-1.79, 1.6, 17.09], [-4.06, 5.9, 17.11], [-6.66, 5.9, 17.11], [-1.79, 5.32, 17.59], [-4.06, 1.4, 17.82], [-6.66, 1.4, 17.82], [-1.79, 7.66, 18.4], [-5.36, 3.79, 18.5], [-1.79, 3.31, 18.9], [-5.36, 7.5, 19.0], [-3.09, 5.7, 19.58], [-0.49, 5.7, 19.58], [-5.36, 1.78, 19.81], [-3.09, 1.2, 20.29], [-0.49, 1.2, 20.29], [-5.36, 5.5, 20.31], [-1.84, 7.28, 20.79], [-4.07, 3.53, 20.77], [-6.76, 3.53, 20.74], [-1.73, 2.88, 21.22], [-4.09, 7.08, 21.41], [-6.7, 7.06, 21.43], [-1.63, 5.29, 22.11], [-5.47, 1.78, 22.24], [-1.82, 0.99, 22.51], [-5.41, 5.17, 22.75], [-3.16, 3.63, 23.36], [-0.51, 3.4, 23.25], [-5.37, 7.6, 23.71], [-2.81, 6.9, 23.61], [-0.29, 6.65, 24.08], [-5.4, 3.23, 23.99], [-1.58, 4.9, 24.35], [-3.86, 1.39, 24.29], [-6.41, 1.28, 24.73], [-2.07, 0.36, 25.04], [-4.25, 3.9, 26.24], [-6.67, 4.67, 25.41], [-1.54, 2.44, 26.48], [-0.96, 6.75, 26.56], [-12.51, 2.91, 7.56], [-12.51, 6.69, 8.08], [-10.28, 4.95, 8.39], [-7.59, 4.94, 8.4], [-12.51, 1.0, 8.86], [-10.24, 0.29, 9.08], [-7.63, 0.3, 9.08], [-12.51, 4.73, 9.03], [-8.94, 6.17, 9.65], [-11.17, 2.58, 9.79], [-13.84, 2.58, 9.8], [-8.94, 1.86, 10.28], [-11.17, 6.15, 10.53], [-13.84, 6.14, 10.52], [-8.94, 4.35, 10.96], [-12.51, 0.53, 11.04], [-8.93, 0.02, 11.51], [-12.51, 4.21, 11.81], [-10.21, 2.35, 12.22], [-7.65, 2.35, 12.22], [-12.51, 6.43, 12.42], [-10.22, 5.93, 12.96], [-7.65, 5.93, 12.95], [-12.51, 2.16, 12.95], [-8.93, 3.97, 13.42], [-11.2, 0.2, 13.43], [-13.81, 0.2, 13.43], [-8.93, 7.68, 13.92], [-11.2, 3.77, 14.15], [-13.81, 3.77, 14.15], [-8.93, 1.96, 14.72], [-12.51, 6.16, 14.83], [-8.93, 5.67, 15.23], [-12.51, 1.8, 15.33], [-10.23, 8.06, 15.9], [-7.63, 8.06, 15.9], [-12.51, 4.15, 16.14], [-10.23, 3.57, 16.62], [-7.63, 3.57, 16.62], [-12.51, 7.86, 16.63], [-8.93, 1.6, 17.09], [-11.2, 5.9, 17.11], [-13.81, 5.9, 17.11], [-8.93, 5.32, 17.59], [-11.2, 1.4, 17.82], [-13.81, 1.4, 17.82], [-8.93, 7.66, 18.4], [-12.51, 3.79, 18.5], [-8.93, 3.31, 18.9], [-12.51, 7.5, 19.0], [-10.23, 5.7, 19.58], [-7.63, 5.7, 19.58], [-12.51, 1.78, 19.81], [-10.23, 1.2, 20.29], [-7.63, 1.2, 20.29], [-12.51, 5.5, 20.31], [-8.87, 7.26, 20.78], [-11.18, 3.52, 20.86], [-13.84, 3.54, 20.75], [-8.91, 2.85, 21.21], [-11.18, 7.15, 21.46], [-13.86, 7.06, 21.46], [-8.96, 5.3, 22.28], [-12.84, 1.32, 21.98], [-8.59, 0.95, 22.48], [-12.43, 5.26, 22.66], [-9.99, 3.2, 24.32], [-7.6, 3.43, 23.34], [-12.52, 7.54, 23.3], [-10.12, 6.91, 24.14], [-7.47, 6.88, 24.04], [-12.53, 2.92, 24.45], [-8.67, 5.11, 24.52], [-10.88, 1.22, 23.28], [0.32, 1.25, 24.21], [-9.36, 0.95, 24.86], [-11.57, 4.56, 26.41], [-14.04, 4.14, 25.55], [-8.44, 2.65, 26.5], [-8.53, 6.79, 26.54], [-2.44, 0.66, 48.63], [-13.22, 2.63, 48.62], [-2.44, 4.6, 48.63], [-4.56, 5.1, 47.58], [-1.8, 6.67, 47.58], [-4.56, 0.17, 47.58], [-1.26, 2.63, 47.6], [-1.24, 2.63, 45.14], [-4.82, 0.63, 45.18], [-1.22, 6.66, 45.18], [-4.82, 4.62, 45.18], [-3.6, 6.66, 44.38], [-0.04, 0.63, 44.39], [-3.58, 2.63, 44.39], [-0.04, 4.63, 44.39], [-0.02, 4.64, 41.93], [-3.59, 2.62, 41.93], [-0.02, 0.61, 41.93], [-3.59, 6.66, 41.93], [-2.39, 0.61, 41.14], [-13.11, 2.62, 41.14], [-2.39, 4.64, 41.14], [-13.11, 6.66, 41.14], [-13.12, 6.66, 38.68], [-2.4, 4.64, 38.68], [-13.12, 2.62, 38.68], [-2.4, 0.61, 38.68], [-1.2, 2.62, 37.89], [-4.77, 0.61, 37.89], [-1.2, 6.66, 37.89], [-4.77, 4.64, 37.89], [-4.78, 4.64, 35.43], [-1.21, 6.66, 35.43], [-4.78, 0.61, 35.43], [-1.21, 2.62, 35.43], [-0.01, 4.64, 34.65], [-3.58, 2.62, 34.65], [-0.01, 0.61, 34.65], [-3.58, 6.66, 34.65], [-3.59, 6.66, 32.19], [-0.02, 0.61, 32.19], [-3.59, 2.62, 32.19], [-0.02, 4.64, 32.19], [-13.09, 6.64, 31.41], [-2.39, 4.64, 31.37], [-13.11, 2.64, 31.4], [-2.38, 0.61, 31.43], [-2.39, 0.59, 29.0], [-13.16, 2.7, 28.93], [-2.37, 4.68, 28.9], [-13.0, 6.66, 28.96], [-4.59, 4.78, 27.72], [-1.08, 6.68, 28.29], [-11.83, 4.63, 28.1], [-1.26, 2.62, 28.18], [-11.79, 0.77, 26.0], [-9.58, 4.7, 48.63], [-6.07, 6.66, 48.62], [-9.59, 0.57, 48.63], [-11.7, 1.06, 47.58], [-8.95, 2.63, 47.58], [-11.7, 4.2, 47.58], [-8.4, 6.67, 47.6], [-8.38, 6.66, 45.14], [-11.97, 4.67, 45.18], [-8.36, 2.63, 45.18], [-11.97, 0.59, 45.18], [-10.75, 2.63, 44.38], [-7.19, 4.66, 44.39], [-10.73, 6.66, 44.39], [-7.18, 0.6, 44.39], [-7.16, 0.61, 41.93], [-10.74, 6.66, 41.93], [-7.16, 4.64, 41.93], [-10.74, 2.62, 41.93], [-9.53, 4.64, 41.14], [-5.96, 6.66, 41.14], [-9.53, 0.61, 41.14], [-5.96, 2.62, 41.14], [-5.97, 2.62, 38.68], [-9.54, 0.61, 38.68], [-5.97, 6.66, 38.68], [-9.54, 4.64, 38.68], [-8.34, 6.66, 37.89], [-11.92, 4.64, 37.89], [-8.34, 2.62, 37.89], [-11.92, 0.61, 37.89], [-11.93, 0.61, 35.43], [-8.35, 2.62, 35.43], [-11.93, 4.64, 35.43], [-8.35, 6.66, 35.43], [-7.15, 0.61, 34.65], [-10.72, 6.66, 34.65], [-7.15, 4.64, 34.65], [-10.72, 2.62, 34.65], [-10.74, 2.62, 32.19], [-7.16, 4.64, 32.19], [-10.74, 6.66, 32.19], [-7.16, 0.61, 32.19], [-5.94, 2.63, 31.29], [-9.51, 0.61, 31.45], [-5.97, 6.64, 31.41], [-9.52, 4.64, 31.41], [-9.51, 4.64, 28.96], [-6.01, 6.54, 28.96], [-9.47, 0.67, 29.03], [-5.83, 2.67, 28.77], [-11.85, 0.7, 28.37], [-8.23, 2.66, 28.22], [-4.78, 0.46, 28.17], [-8.36, 6.69, 28.27], [-4.23, 7.11, 26.22]], "largest_force_eV_per_A": 0.065}, "notes_on_the_results": {"warnings": ["BiF₃'s bare levels, and so the dipole, are those of its partly filled plane, and may be far from a real surface's. So may the line-up, where the crystals hardly bond.", "Alone, the slab of AlAs has states deep in its gap, as a face that isn't fully reconstructed does. Its bare levels, the dipole and the work may therefore be far from a real surface's, and so may the line-up where the crystals hardly bond.", "The joined cell has rearranged, moving an atom of F in BiF₃ by 1.4 Å and an atom of As in AlAs by 2.6 Å, and another search could end elsewhere.", "The crystals have begun to react or mix, and the values include that. These atoms have lost at least half of their shortest bonds to their own crystal, and are bonded to the other: 4 F of BiF₃ (from Bi to Al).", "Alone, the slab of AlAs has rearranged, moving an atom of As by 2.5 Å. Its bare levels are that slab's, and the work is measured against it.", "The comparison with measurements had no search of the whole zone, and took every spin–orbit shift from r²SCAN, so it doesn't test how the edges of BiF₃ are found here."]}, "run_times": ["structure search with the learned potential PET-MAD and D3 (272 atoms): 1,161 s on 16 vCPUs (Intel Xeon).", "r²SCAN+rVV10 potentials and edges of a bulk crystal in our DFT code, 2 runs (2 to 16 atoms): 4 to 6 s each on 16 vCPUs (AMD EPYC).", "HSE06 band edges of a bulk crystal in our DFT code, 2 runs (2 to 16 atoms): 6 to 12 s each on 16 vCPUs (AMD EPYC, Intel Xeon).", "r²SCAN+rVV10 relaxation of a slab in our DFT code, 5 runs (112 to 272 atoms): 129 to 3,301 s each on 16 vCPUs (Intel Xeon).", "r²SCAN+rVV10 single point of a slab in our DFT code, 2 runs (272 atoms): 276 to 466 s each on 60 vCPUs (Intel Xeon).", "r²SCAN+rVV10 single point of a slab in our DFT code, 3 runs (112 to 160 atoms): 88 to 151 s each on 16 vCPUs (Intel Xeon).", "HSE06 band edges of BiF₃, at listed points and over the zone, in our DFT code (16 atoms): 13 s on 16 vCPUs (AMD EPYC).", "HSE06 band edges of BiF₃ over the zone, without and with spin–orbit coupling, each started from r²SCAN, in our DFT code (16 atoms): 72 s on 16 vCPUs (Intel Xeon).", "HSE06 band edges of AlAs, at listed points and over the zone, in our DFT code (2 atoms): 8 s on 16 vCPUs (AMD EPYC)."]}